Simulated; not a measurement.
{"property": "cleavage with guests", "host": "Mo", "host_structure": "bcc", "plane": "(1 0 0)", "guest": "Si on Mo sites", "coverage": "2.52 per nm², which is 1 in 4 of the plane's own cells", "series": ["The cleavage of bcc Mo on (1 0 0), with guests on Mo sites, 1 in 4 cells", "The cleavage of bcc Mo on (1 0 0), with Si on Mo sites"], "definition": "The guests lie in an ordered sheet at the cut. The work of separation is the energy to part the crystal at a cut, per unit area, and so is the sum of the two new faces' energies. The rigid one moves the two sides apart with no atom relaxed, and the traction is its slope with the opening. The relaxed work's change for each guest is the guest's energy on the new face less that in the crystal, which is the segregation energy in Rice and Wang's theory of embrittlement. A negative one weakens the crystal. The number of guests is fixed, as in a fast fracture, and every cell is neutral. The relaxed work takes them from their lowest form in the crystal to their lowest on a face, and the rigid one parts the crystal as it has relaxed around them. The rigid values are those of one cut. The cut one layer further along, or one that leaves the guests on the other half, can be weaker. Other defects of the same atoms in the crystal, such as an interstitial guest beside a vacancy, weren't searched, and may be lower. The z axis is the plane's normal, so a slab's upper face is (1 0 0).", "method": "r²SCAN in VASP 6.6.1 (a patched build), on 40 sites that are 15.8 Å thick, in a cell of 6.30 × 6.30 Å, with about 12.5 Å of vacuum once they're apart. The learned potential PET-MAD ranked the plane's cuts, of which r²SCAN's lowest was taken, and searched the clean faces for a reconstruction in this cell. It then relaxed the guest from the faces' outermost Mo sites, and from each sort of Mo site in the crystal, in 22 relaxations. r²SCAN relaxed the lowest forms, and every value and structure here is DFT's. In the crystal the plane's lattice and the cell's lean were held, and its height relaxed on the coarser mesh, so the traction at no opening isn't quite zero. The guest was given no moment of its own in its relaxations. In the guest's relaxations, the host's own atoms were given moments only on a face whose clean form has some. Proposed forms in which a layer peels off, or a whole dense plane of a clean face slides onto other sites, were left out, since in a metastable crystal they begin another phase. The slab's middle, with 8 of its atoms, was held as in the crystal. The rest was relaxed on 18 k-points, and the energy is on 49 k-points, with Methfessel–Paxton smearing of 0.16 eV and, where its faces differ, a dipole correction. A relaxation had that only if the slab has a gap and its two vacuum levels differ by over 1 eV. The closed cell has the same points in the plane, and its cut was opened by lengthening its third vector, with fewer points along that as it opens, which can move the curve's tail by up to 3% of the work. All values are from plane waves to 600 eV and the PAW datasets Mo_sv_GW and Si. Stresses were corrected for the basis's Pulay stress. Moments, parallel on each face, were tried on any d elements among the atoms that lose bonds. A magnetic state is given if it's over 4 meV lower, so where moments are just setting in, a traction can be too high by a few per cent of the peak. PBEsol, RPBE and r²SCAN+rVV10 repeated the key energies, and the traction at r²SCAN's peak, as single points on its structures, strained to their own lattices, but for r²SCAN+rVV10, which is on r²SCAN's. The other functionals had the starting moments of r²SCAN's magnetic states, and tried no others. Bader's charges are from critic2. Neighbours are listed out to 3.33 Å, or to 1.22 times the nearest one's distance if that is more, and gaps are those on the k-mesh. There is no spin–orbit coupling, zero-point motion or temperature.", "known_errors": "On the cases calculated so far, the main method missed its check against published measurements, most of them taken from abstracts or at second hand: against solutes' measured enthalpies of segregation to elements' surfaces, the sign was right in 63 of 69. The size was off by 85% (0.33 eV) at the median of 30, and typically 1.7 times the measured one, and the order was right in 87% of the pairs whose measurements differ by over 30%. In a few tests, a finer k-mesh, a thicker slab or single points in a second code, our DFT code, moved a guest's change in the relaxed work by about 0.01 eV, or under 1% of its cell's work. A harder search of 9 random cases moved none by over 0.01 eV. Those forms are included, but a face, or a guest on a site, may have a lower one too. The changes in the rigid work and the traction depend far more on the guest's form, and on how it lies to the cut: with N in AlN, two equally low forms give the first as 0.0 and −1.0 eV. ", "doubts": ["Some of these results are doubtful; see the notes after them."], "change_in_the_relaxed_work_eV_per_guest": {"r2SCAN": -1.33, "PBEsol": -1.27, "RPBE": -1.23, "r2SCAN+rVV10": -1.38}, "agreement_on_that_change": "The methods agree on the sign. They span 0.15 eV, or 12% of their mean size.", "change_in_the_relaxed_work_percent": {"r2SCAN": -7.9, "PBEsol": -7.3, "RPBE": -8.2, "r2SCAN+rVV10": -7.4}, "change_in_the_rigid_work_eV_per_guest": {"r2SCAN": -1.55, "PBEsol": -1.43, "RPBE": -1.42, "r2SCAN+rVV10": -1.6}, "change_in_the_peak_traction_percent": {"r2SCAN": -4.5, "PBEsol": -2.9, "RPBE": -3.5, "r2SCAN+rVV10": -4.5}, "agreement_on_the_traction's_change": "The methods agree on the sign. They span 1.6 percentage points, or 42% of their mean size.", "relaxed_work_of_separation_J_per_m2": {"with_guests": {"r2SCAN": 6.27, "PBEsol": 6.56, "RPBE": 5.47, "r2SCAN+rVV10": 6.93}, "clean": {"r2SCAN": 6.81, "PBEsol": 7.08, "RPBE": 5.96, "r2SCAN+rVV10": 7.48}}, "peak_traction_GPa": {"with_guests": {"r2SCAN": 40.9, "PBEsol": 41.0, "RPBE": 35.8, "r2SCAN+rVV10": 42.6}, "clean": {"r2SCAN": 42.9, "PBEsol": 42.2, "RPBE": 37.1, "r2SCAN+rVV10": 44.6}}, "cut": {"bonds_broken_in_the_cell": "16 Mo–Mo of 2.73 Å, 8 Mo–Mo of 3.15 Å", "outermost_atoms": "4 Mo on both faces", "gap_between_its_atomic_planes_ang": 1.58}, "perfect_crystal_r2SCAN": {"space_group": "Im-3m (229)", "conventional_cell_to_which_the_indices_refer": {"a_ang": 3.151}, "atoms": [{"element": "Mo", "neighbours_ang": "8 Mo at 2.729, 6 Mo at 3.151", "bader_charge_e": 0.0}]}, "guest_in_the_crystal_r2SCAN": {"distance_from_the_cut's_middle_ang": 0.79, "neighbours_ang": "8 Mo at 2.733, 2 Mo at 3.096, 4 Mo at 3.151", "bader_charge_e": -0.55, "expansion_along_the_normal_on_the_coarser_mesh_ang": -0.04, "that_on_the_finer_mesh_estimated_from_its_remaining_stress_ang": -0.07, "starts_on_the_coarser_mesh": [{"start": "one of the search's", "ended": "as the one given"}], "structure": {"cell_ang": [[6.303, 0.0, 0.0], [0.0, 6.303, 0.0], [0.0, 0.0, 15.722]], "atoms_ang": ["Mo 1.570 -1.570 0.785", "Mo 3.151 -3.151 2.310", "Mo 4.727 -4.727 3.921", "Mo 6.303 -6.303 5.485", "Mo 7.878 -7.878 7.075", "Mo 9.454 -9.454 8.665", "Mo 11.030 -11.030 10.228", "Mo 12.606 -12.606 11.805", "Mo 14.176 -14.176 13.365", "Mo 1.570 1.570 0.785", "Mo 3.151 0.000 2.353", "Mo 4.727 -1.576 3.921", "Mo 6.303 -3.151 5.501", "Mo 7.878 -4.727 7.075", "Mo 9.454 -6.303 8.649", "Mo 11.030 -7.878 10.228", "Mo 12.606 -9.454 11.796", "Mo 14.176 -11.036 13.365", "Mo 15.757 -12.606 14.936", "Mo 4.733 -1.570 0.785", "Mo 6.303 -3.151 2.353", "Mo 7.878 -4.727 3.921", "Mo 9.454 -6.303 5.501", "Mo 11.030 -7.878 7.075", "Mo 12.606 -9.454 8.649", "Mo 14.181 -11.030 10.228", "Mo 15.757 -12.606 11.796", "Mo 17.338 -14.176 13.365", "Mo 18.908 -15.757 14.936", "Mo 4.733 1.570 0.785", "Mo 6.303 0.000 2.345", "Mo 7.878 -1.576 3.921", "Mo 9.454 -3.151 5.484", "Mo 11.030 -4.727 7.075", "Mo 12.606 -6.303 8.664", "Mo 14.181 -7.878 10.228", "Mo 15.757 -9.454 11.839", "Mo 17.338 -11.036 13.365", "Mo 18.908 -12.606 14.936", "Si 15.757 -15.757 14.936"]}}, "guest_on_a_face_r2SCAN": {"face": "upper", "height_over_the_host's_outermost_atom_ang": -0.03, "neighbours_ang": "4 Mo at 2.617, 1 Mo at 2.900, 2 Mo at 3.145, 2 Mo at 3.159", "bader_charge_e": -0.63, "work_function_eV": {"upper_face": 3.7, "lower_face": 3.98}, "starts_on_the_coarser_mesh": [{"start": "one of the search's", "ended": "as the one given"}], "structure": {"cell_ang": [[6.303, 0.0, 0.0], [0.0, 6.303, 0.0], [0.0, 0.0, 26.7]], "atoms_ang": ["Mo 1.748 -1.396 6.358", "Mo 3.142 -3.161 7.792", "Mo 4.731 -4.724 9.406", "Mo 6.301 -6.305 10.957", "Mo 7.878 -7.878 12.553", "Mo 9.454 -9.454 14.128", "Mo 11.028 -11.029 15.727", "Mo 12.605 -12.606 17.229", "Mo 14.157 -14.156 18.909", "Mo 1.403 1.403 6.358", "Mo 3.161 0.010 7.793", "Mo 4.727 -1.576 9.408", "Mo 6.302 -3.152 10.957", "Mo 7.878 -4.727 12.553", "Mo 9.454 -6.303 14.128", "Mo 11.028 -7.880 15.727", "Mo 12.606 -9.453 17.248", "Mo 14.157 -11.054 18.909", "Mo 15.754 -12.599 20.257", "Mo 4.553 -1.749 6.361", "Mo 6.312 -3.142 7.793", "Mo 7.877 -4.728 9.405", "Mo 9.454 -6.304 10.957", "Mo 11.030 -7.878 12.553", "Mo 12.606 -9.454 14.128", "Mo 14.185 -11.027 15.728", "Mo 15.758 -12.605 17.248", "Mo 17.357 -14.157 18.912", "Mo 18.915 -15.760 20.257", "Mo 4.907 1.748 6.358", "Mo 6.295 -0.007 7.791", "Mo 7.882 -1.572 9.406", "Mo 9.453 -3.153 10.952", "Mo 11.030 -4.727 12.553", "Mo 12.606 -6.303 14.128", "Mo 14.182 -7.881 15.727", "Mo 15.756 -9.455 17.323", "Mo 17.357 -11.054 18.909", "Mo 18.904 -12.610 20.250", "Si 15.757 -15.757 20.224"]}}, "clean_slab_r2SCAN": {"work_function_eV": 3.97, "largest_move_from_the_crystal's_sites_ang": 0.27, "gain_over_the_plane's_own_cell_by_reconstructing_J_per_m2": 0.15}, "rigid_opening_with_guests_r2SCAN": {"columns": ["opening_ang", "energy_J_per_m2", "traction_GPa", "largest_moment_muB"], "rows": ["0 | 0.0 | 0.74 | –", "0.25 | 0.454 | 30.3 | –", "0.45 | 1.168 | 39.4 | –", "0.6 | 1.774 | 40.9 | –", "0.65 | 1.978 | 40.8 | –", "0.9 | 2.963 | 37.3 | –", "1.4 | 4.542 | 25.7 | –", "2.2 | 5.943 | 11.1 | 0.6", "apart | 6.946 | – | 0.64"]}, "rigid_opening_clean_r2SCAN": {"columns": ["opening_ang", "energy_J_per_m2", "traction_GPa", "largest_moment_muB"], "rows": ["0 | 0.0 | -0.46 | –", "0.25 | 0.418 | 31.0 | –", "0.45 | 1.153 | 40.9 | –", "0.65 | 2.0 | 42.9 | –", "0.9 | 3.052 | 40.6 | –", "1.4 | 4.792 | 29.3 | –", "2.2 | 6.391 | 12.4 | 0.62", "apart | 7.573 | – | 0.74"]}, "notes_on_the_results": {"doubts": ["From either of two starts, a single point for PBEsol's value kept under half the moments of the state that it repeats, so it may be another magnetic state's.", "From either of two starts, a single point for RPBE's value kept under half the moments of the state that it repeats, so it may be another magnetic state's.", "r²SCAN gave the host's atoms at the faces moments of up to 0.74 μB, though the crystal isn't a magnet. It tends to overstate metals' magnetism."]}, "run_times": ["r²SCAN relaxation of the crystal, in VASP (1 atoms): 178 s on 16 vCPUs (AMD EPYC).", "a search of cuts and their faces on the learned potential PET-MAD (10 atoms): 68 s on 16 vCPUs (Intel Xeon).", "r²SCAN relaxation of a slab, in VASP (10 atoms): 504 s on 16 vCPUs (AMD EPYC).", "r²SCAN trial of moments, in VASP (10 atoms): 2,384 s on 16 vCPUs (AMD EPYC).", "r²SCAN relaxation of a slab, from a shake, in VASP (10 atoms): 1,091 s on 16 vCPUs (AMD EPYC).", "a search of faces in a wider cell on the learned potential PET-MAD (40 atoms): 252 s on 16 vCPUs (Intel Xeon).", "r²SCAN relaxation of a slab, in VASP, 3 runs (40 atoms): 1,081 to 4,003 s each on 32 vCPUs (AMD EPYC).", "r²SCAN trial of moments, in VASP (40 atoms): 6,161 s on 32 vCPUs (AMD EPYC).", "r²SCAN relaxation of a slab, from a shake, in VASP (40 atoms): 6,433 s on 32 vCPUs (AMD EPYC).", "a search of a guest's sites on the learned potential PET-MAD (40 atoms): 114 s on 16 vCPUs (AMD EPYC).", "r²SCAN single point of the closed cell, in VASP, 3 runs (40 atoms): 1,000 to 1,833 s each on 32 vCPUs (AMD EPYC).", "r²SCAN single point of a slab, in VASP, 4 runs (40 atoms): 3,035 to 6,811 s each on 32 vCPUs (AMD EPYC, Intel Xeon).", "r²SCAN single point of a partly opened cut, in VASP, 13 runs (40 atoms): 1,356 to 10,262 s each on 32 vCPUs (AMD EPYC, Intel Xeon).", "PBEsol relaxation of the crystal, in VASP (1 atoms): 78 s on 16 vCPUs (AMD EPYC).", "PBEsol single point of the closed cell, in VASP, 2 runs (40 atoms): 727 to 855 s each on 32 vCPUs (AMD EPYC, Intel Xeon).", "PBEsol single point of a slab, in VASP, 6 runs (40 atoms): 1,994 to 3,926 s each on 32 vCPUs (AMD EPYC, Intel Xeon).", "PBEsol single point of a partly opened cut, in VASP, 2 runs (40 atoms): 907 to 1,289 s each on 32 vCPUs (Intel Xeon).", "RPBE relaxation of the crystal, in VASP (1 atoms): 36 s on 16 vCPUs (AMD EPYC).", "RPBE single point of the closed cell, in VASP, 2 runs (40 atoms): 789 to 942 s each on 32 vCPUs (Intel Xeon).", "RPBE single point of a slab, in VASP, 6 runs (40 atoms): 1,734 to 5,102 s each on 32 vCPUs (AMD EPYC, Intel Xeon).", "RPBE single point of a partly opened cut, in VASP, 2 runs (40 atoms): 847 to 864 s each on 32 vCPUs (AMD EPYC).", "r²SCAN+rVV10 single point of the closed cell, in VASP, 2 runs (40 atoms): 959 to 1,224 s each on 32 vCPUs (AMD EPYC).", "r²SCAN+rVV10 single point of a slab, in VASP, 4 runs (40 atoms): 1,966 to 6,165 s each on 32 vCPUs (AMD EPYC, Intel Xeon).", "r²SCAN+rVV10 single point of a partly opened cut, in VASP, 2 runs (40 atoms): 1,145 to 1,623 s each on 32 vCPUs (AMD EPYC).", "r²SCAN relaxation of the crystal with its guest, in VASP (40 atoms): 2,990 s on 32 vCPUs (AMD EPYC)."]}